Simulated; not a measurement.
{"formula": "ScIr4Zn8", "space_group": "I4/mmm", "property": "Bader charges", "method": {"name": "r²SCAN, with Bader's analysis of the density", "program": "our DFT code", "known_error": "In our tests on over 100 crystals, our DFT code's and VASP's mean charges of an element differed by 0.01 e in the median, and by about 0.3 e at most, in perchlorates, where our DFT code's match a calculation with all the electrons."}, "notes": ["A Bader charge is not an oxidation state: in a salt it's usually smaller, and in an alloy it also counts how the atoms share the space.", "Our own script averages the atoms' charges, and gives any maximum of the density on a bond between two like atoms of a non-metal or metalloid to those atoms.", "Electrons between the atoms, as in an electride, count as an atom's unless the density has a maximum there.", "The values leave out spin–orbit coupling."], "structure": {"cell": {"a": 8.438, "c": 5.579}, "sites": [["Sc", "2a", 0, 0, 0], ["Ir", "8f", 0.25, 0.25, 0.25], ["Zn", "8i", 0.3266, 0, 0], ["Zn", "8j", 0.2747, 0.5, 0]], "relaxed_in": "r²SCAN", "starting_structure": "a guess, made by putting other elements into a known structure and scaling its cell"}, "values": {"mean_charges_e": {"Sc": 1.66, "Ir": -1.07, "Zn": 0.33}, "mean_basin_volumes_Å3": {"Sc": 11.9, "Ir": 20.5, "Zn": 13.1}}, "ground_state": {"method": "r²SCAN", "program": "our DFT code", "energy_above_hull_meV_per_atom": 67, "magnetic_order": "none"}, "run_times": {"this_property": ["Our DFT code, r²SCAN single point with Bader charges (13 atoms, 500 k-points): 74 s on 4 vCPUs (Intel Xeon)."]}}